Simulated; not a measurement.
{"formula": "Ba2Zr3O8", "space_group": "C2/m", "property": "Bader charges", "method": {"name": "r²SCAN, with Bader's analysis of the density", "program": "our DFT code", "known_error": "In our tests on over 100 crystals, our DFT code's and VASP's mean charges of an element differed by 0.01 e in the median, and by about 0.3 e at most, in perchlorates, where our DFT code's match a calculation with all the electrons."}, "notes": ["Sites are numbered by element in the order of the structure's list, and are given only where an element's atoms differ by 0.05 e or more.", "A Bader charge is not an oxidation state: in a salt it's usually smaller, and in an alloy it also counts how the atoms share the space.", "Our own script averages the atoms' charges, and gives any maximum of the density on a bond between two like atoms of a non-metal or metalloid to those atoms.", "The remaining notes are on the crystal's structure and ground state.", "The gap in r²SCAN is typically 20 to 30% too narrow, by our tests."], "values": {"mean_charges_e": {"Ba": 1.62, "Zr": 2.62, "O": -1.39}, "charges_of_unlike_sites_e": {"O1": -1.41, "O2": -1.36, "O3": -1.39}, "mean_basin_volumes_Å3": {"Ba": 26.2, "Zr": 10.4, "O": 16.6}}, "structure": {"cell": {"a": 12.541, "b": 6.629, "c": 5.563, "beta": 110.55}, "sites": [["Ba", "4i", 0.2814, 0, 0.8352], ["Zr", "2a", 0, 0, 0], ["Zr", "4h", 0, 0.2618, 0.5], ["O", "4i", 0.0912, 0, 0.4027], ["O", "4i", 0.3992, 0, 0.5273], ["O", "8j", 0.0957, 0.2146, 0.8858]], "relaxed_in": "r²SCAN", "starting_structure": "a guess, made by putting other elements into a known structure and scaling its cell"}, "ground_state": {"method": "r²SCAN", "program": "our DFT code", "energy_above_hull_meV_per_atom": 91, "magnetic_order": "none"}, "run_times": {"this_property": ["Our DFT code, r²SCAN single point with Bader charges (13 atoms, 189 k-points): 21 s on 4 vCPUs (AMD EPYC)."]}}